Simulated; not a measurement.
{"formula": "Ni13Au3", "space_group": "Amm2", "property": "magnetic ground state among collinear orders", "method": {"name": "r²SCAN", "program": "dft", "known_error": "On metals of V to Ni other than oxides and halides in our tests, it told rightly whether a magnet has a net moment or is an antiferromagnet in 82 of 96, made strong magnets' net moments 14% too large on average, and gave moments to 13 of 22 that have no magnetic order. Its competing phases and elements may have used any of our builds. Put on one zero, their energies agreed within 0.13 meV per atom in nine of ten, but about one magnetic run in fifty ended in another state."}, "notes": ["The moments are spins alone, and a site's is that within a sphere whose radius is about 0.4 of its atom's shortest bond.", "A label such as Ni1 counts that element's sites, in the structure's order.", "The values with spin–orbit coupling rest on a further run, with no atom moved and the spins started along c. All the others leave it out.", "Moments that are too large can reverse the polarisation's sign, as they do in iron.", "In our tests r²SCAN made most magnetic metals' net moments too large, a few by over half. A weak moment can be several times too large, and even a large one may not be real."], "caution": "Some of these results are doubtful; see the notes after them.", "structure": {"cell": {"a": 7.141, "b": 7.278, "c": 7.365}, "sites": [["Ni", "2a", 0, 0, -0.0314], ["Ni", "2a", 0, 0, 0.5001], ["Ni", "2b", 0.5, 0, -0.0219], ["Ni", "4c", 0.2447, 0, 0.7456], ["Ni", "4d", 0, 0.2653, 0.2358], ["Ni", "4e", 0.5, 0.2561, 0.2452], ["Ni", "8f", 0.2399, 0.2532, 0.4849], ["Au", "2b", 0.5, 0, 0.5028], ["Au", "4c", 0.2404, 0, 0.2307]], "relaxed_in": "r²SCAN", "starting_structure": "a guess, made by putting other elements into a known structure and scaling its cell"}, "values": {"magnetic_order": "ferromagnetic", "kind_of_order_is_decided_in_this_method": true, "net_moment_μB_per_formula_unit": 9.73, "magnetisation_T": 0.59, "site_moments_μB": {"Ni1": 0.83, "Ni2": 0.83, "Ni3": 0.82, "Ni4": 0.87, "Ni5": 0.81, "Ni6": 0.77, "Ni7": 0.77, "Au1": 0.08, "Au2": 0.05}, "spin_polarisation_at_fermi_level_percent": -74, "with_spin_orbit": {"sizes_of_spin_moments_μB": {"Ni": {"from": 0.75, "to": 0.85}}, "net_spin_moment_μB_per_formula_unit": 9.48}, "without_it_on_the_same_k_points": {"sizes_of_spin_moments_μB": {"Ni": {"from": 0.75, "to": 0.86}}, "net_spin_moment_μB_per_formula_unit": 9.49}, "list_of_orders": [{"order": "parallel spins", "energy_meV_per_magnetic_atom": 0}, {"order": "no moments", "energy_meV_per_magnetic_atom": 113}]}, "ground_state": {"method": "r²SCAN", "program": "dft", "energy_above_hull_meV_per_atom": 103}, "notes_on_the_results": {"notes": ["By their coarse meshes of k-points, the list's energies can be several meV off.", "The polarisation is averaged over about 0.1 eV, and is negative since it favours the minority spin.", "This is the lowest state found from 13 collinear starts. The list's distances and energies, per Ni, are from rougher runs with fewer k-points, on the structure relaxed from parallel spins. With the two compared states relaxed and with the full k-points, the best other state lies 107 meV per Ni higher."]}}